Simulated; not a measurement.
{"formula": "RaGe6N8", "space_group": "Imm2", "property": "elastic stiffness", "method": {"name": "r²SCAN, from the stresses under strains of about 1% with the atoms relaxed, at 0 K", "program": "dft", "known_error": "In our tests of r²SCAN on semiconductors and insulators without moments, the bulk modulus was typically 6% from the measured one (167 crystals), and the shear modulus 4%, mostly too high (57)."}, "notes": ["The constants are the independent ones, in Voigt's notation, with x along a and y in the plane of a and b.", "The first three moduli are a polycrystal's, as Hill's means of Reuss's and Voigt's bounds, and they give the sound speeds and the Debye temperature. The hydrostatic bulk modulus is a single crystal's, in the limit of zero pressure. The minimum conductivity is Cahill's estimate of what vibrations alone would carry in the same solid fully disordered, at high temperature, and isn't the crystal's.", "An elastically stable crystal can still have unstable vibrations.", "The values leave out spin–orbit coupling.", "The remaining notes are on the crystal's structure and ground state.", "Nearly all the compounds of Ra from which the hull is built are copies of like elements' compounds, so a missing competing phase is likelier than usual.", "The gap in r²SCAN is typically 20 to 30% too narrow, by our tests."], "values": {"bulk_modulus_GPa": 134, "shear_modulus_GPa": 80.7, "young_modulus_GPa": 201, "poisson_ratio": 0.25, "elastically_stable": true, "elastic_constants_GPa": {"C11": 227, "C12": 80.7, "C13": 68.3, "C22": 258, "C23": 63.4, "C33": 296, "C44": 56.3, "C55": 105, "C66": 66.0}, "density_g_per_cm3": 6.11, "hydrostatic_bulk_modulus_GPa": 133, "bulk_modulus_bounds_GPa": [133, 134], "shear_modulus_bounds_GPa": [78.0, 83.4], "universal_anisotropy_index": 0.36, "bulk_over_shear_modulus": 1.66, "young_moduli_along_x_y_z_GPa": [194, 224, 269], "linear_compressibilities_along_x_y_z_per_TPa": [2.88, 2.44, 2.19], "longitudinal_sound_speed_km_per_s": 6.28, "transverse_sound_speed_km_per_s": 3.63, "mean_sound_speed_km_per_s": 4.03, "debye_temperature_K": 498, "minimum_lattice_thermal_conductivity_W_per_m_K": 1.3}, "structure": {"cell": {"a": 8.365, "b": 9.813, "c": 5.121}, "sites": [["Ra", "2a", 0, 0, 0], ["Ge", "4d", 0, 0.3742, 0.4685], ["Ge", "8e", 0.2026, 0.3404, 0.9761], ["N", "4c", 0.2048, 0, 0.5495], ["N", "4d", 0, 0.3122, 0.127], ["N", "8e", 0.1833, 0.3037, 0.621]], "relaxed_in": "r²SCAN", "starting_structure": "a guess, made by putting other elements into another crystal's structure, with its cell estimated from like compounds, by learned potentials and a fit to DFT's volumes"}, "ground_state": {"method": "r²SCAN", "program": "dft", "energy_above_hull_meV_per_atom": 0, "magnetic_order": "none"}, "run_times": {"this_property": ["r²SCAN relaxation in a fixed cell for the elastic constants, 7 runs (15 atoms, 96 k-points): from 21 s (3 steps) to 86 s (7 steps) on 16 vCPUs (Intel Xeon), summing to 6.4 min."]}}